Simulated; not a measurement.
{"property": "wetting of a surface by a metal: the energies of its first pseudomorphic layers", "metal": "Os", "substrate": "Al(110)", "series": ["Whole layers on Al(110), by the metal", "Whole layers of Os, by the substrate"], "slab": "The slab was cut from the bulk crystal, and its lowest 3 atoms are held. Its cell has 11 atoms.", "method": "Plane-wave PAW DFT, with a dipole correction, a 17×12 k-mesh shifted off Γ and 0.15 eV of Gaussian smearing, from which the energies are extrapolated to none. r²SCAN+rVV10 (cutoff 570 eV) chose the structures. PBEsol (420 eV), rev-vdW-DF2 (420 eV) and RPBE (420 eV) relaxed those again wherever they give a value, with no wider search. Each of these has its own lattice constant. In the DFT code each final energy had a search for lower electronic states with collinear spins, which doesn't try every magnetic order. There is no spin–orbit, zero-point or thermal term, and no vibrations were calculated. The free atom is in each method's lowest state, which needn't be the real atom's.", "search": "Each layer has one atom in the face's smallest cell. It was relaxed from each deep hollow of the best stack so far. The stacks of two and three were also built whole on the clean slab, with each layer in either of its two deepest places, and relaxed. Each method then relaxed the best again from a shifted start with no symmetry, while the other places may be saddles. The face's smallest cell allows nothing with a longer period, such as a slightly denser or looser layer, a dislocation, a ripple, or an alloy or antiferromagnetic order within a layer, any of which could lie lower. The clean face is unreconstructed too, which favours wetting where the real one reconstructs.", "definitions": "A layer's energy is the best stack's with it less the best without it, for each atom, over the unstrained bulk metal. If the first is negative, a whole layer is lower than large islands on this bare surface, so the metal wets it in equilibrium. If it's positive, this pseudomorphic layer alone doesn't wet.", "known_errors": "This method missed our own mark against measurements. In r²SCAN+rVV10 the first layer's sign gave the observed growth in 29 of 35 pairs, and wrongly said 'wets' in 1 and 'does not wet' in 5, while guessing that metals alone are wetted gets 29. Most of the latter misses are cobalt's. Real growth needn't be in equilibrium, and no nitride or carbide was among those pairs. On twelve of their own faces, metals' layers, which should be zero, were within 0.04 eV of it (about 1% of their cohesive energies). The smallest cell can hold a layer that isn't stable. ", "doubts": ["Some of these results are doubtful; see the notes after them."], "layers'_energies_over_the_bulk_metal_eV": {"layer 1": {"PBEsol": -0.04}, "layer 3": {"r²SCAN+rVV10": 0.48, "PBEsol": 0.48, "rev-vdW-DF2": 0.46, "RPBE": 0.44}}, "agreement_on_the_sign": {"layer 1": "too close to tell, as a value is within 0.04 eV of zero", "layer 3": "all 4 methods agree"}, "whole_stack_of_2_over_the_bulk_metal_for_each_cell_eV": {"r²SCAN+rVV10": 1.44, "PBEsol": 1.51, "rev-vdW-DF2": 1.47, "RPBE": 1.2}, "free_atom's_unpaired_electrons": {"r²SCAN+rVV10": 4.0, "PBEsol": 4.0, "rev-vdW-DF2": 4.0, "RPBE": 4.0}, "bulk_metal_cohesive_energy_eV": {"r²SCAN+rVV10": 8.56, "PBEsol": 9.46, "rev-vdW-DF2": 8.71, "RPBE": 7.59}, "in_r²SCAN+rVV10": {"surface_cell_ang": [[2.821, 0.0], [0.0, 3.99]], "bulk_metal": "hcp, with a = 2.731 Å and c = 4.309 Å", "principal_strains_of_the_layers_percent": {"against fcc (110) at the same volume per atom": [4.5, 4.5]}, "clean_slab": {"work_function_eV": 4.1}, "with 1 layer": {"neighbours_beneath_from_the_first_layer_up": ["4 Al at 2.49 Å and 2 Al at 2.51 Å"], "bader_charges_from_the_first_layer_up_e": [-3.01], "Hirshfeld_moments_from_the_first_layer_up_muB": [0.0], "top_layer's_d_band_centre_within_-10_to_8_eV_of_the_Fermi_level_eV": -1.39, "work_function_eV": 4.49, "atoms_ang": ["Al 0.000 0.000 2.000", "Al 1.410 1.995 3.410", "Al 0.000 0.000 4.821", "Al 1.411 1.995 6.209", "Al 0.001 0.000 7.636", "Al 1.413 1.995 9.063", "Al 0.003 0.001 10.482", "Al 1.414 1.996 11.875", "Al 0.004 0.001 13.263", "Al 1.415 1.995 14.695", "Al 1.415 0.000 17.255", "Os 0.005 1.995 16.766"]}, "with 2 layers": {"neighbours_beneath_from_the_first_layer_up": ["1 Al at 2.65 Å and 4 Al at 2.81 Å, and straight above Al at a depth of 2.65 Å", "1 Al at 2.36 Å and 4 Os at 2.63 Å, and straight above Al at a depth of 2.36 Å"], "Hirshfeld_moments_from_the_first_layer_up_muB": [0.0, 0.0], "top_layer's_d_band_centre_within_-10_to_8_eV_of_the_Fermi_level_eV": -1.52, "work_function_eV": 5.1, "atoms_ang": ["Al 0.000 0.000 2.000", "Al 1.410 1.995 3.410", "Al 0.000 0.000 4.821", "Al 1.410 1.995 6.224", "Al 0.000 0.000 7.644", "Al 1.410 1.995 9.074", "Al 0.000 0.000 10.483", "Al 1.410 1.995 11.886", "Al 0.000 0.000 13.303", "Al 1.410 1.995 14.759", "Al 0.000 0.000 16.032", "Os 1.410 1.995 17.411", "Os 2.821 3.990 18.391"]}, "with 3 layers": {"neighbours_beneath_from_the_first_layer_up": ["1 Al at 2.59 Å and 4 Al at 2.67 Å, and straight above Al at a depth of 2.59 Å", "1 Al at 2.57 Å and 4 Os at 2.87 Å, and straight above Al at a depth of 2.57 Å", "1 Os at 2.49 Å and 4 Os at 2.64 Å, and straight above Os at a depth of 2.49 Å"], "Hirshfeld_moments_from_the_first_layer_up_muB": [0.0, 0.0, 0.0], "top_layer's_d_band_centre_within_-10_to_8_eV_of_the_Fermi_level_eV": -1.76, "work_function_eV": 4.39, "atoms_ang": ["Al 0.000 0.000 2.000", "Al 1.410 1.995 3.410", "Al 0.000 0.000 4.821", "Al 1.410 1.995 6.217", "Al 0.000 0.000 7.642", "Al 1.410 1.995 9.063", "Al 0.000 0.000 10.482", "Al 1.410 1.995 11.878", "Al 0.000 0.000 13.318", "Al 1.410 1.995 14.677", "Al 0.000 0.000 16.197", "Os 1.410 1.995 17.270", "Os 2.821 3.989 18.769", "Os 4.232 5.983 19.760"]}}, "notes_on_the_results": {"doubts": ["In r²SCAN+rVV10, PBEsol, rev-vdW-DF2 and RPBE the substrate is intact under the stack of 2, but torn under that of 1, so layer 2's energy isn't given there. The whole stack's is.", "Under the stack of 1 an atom of the substrate moved by 1.9 Å in r²SCAN+rVV10, 1.8 Å in PBEsol, 1.8 Å in rev-vdW-DF2 and 1.8 Å in RPBE, so the energy there includes a change of the substrate itself.", "A stack of 2 under which the substrate had torn or sheared, by over 0.8 Å, was 1.64 eV lower in r²SCAN+rVV10, and was set aside.", "A stack of 3 under which the substrate had torn or sheared, by over 0.8 Å, was 1.08 eV lower in r²SCAN+rVV10, and was set aside."]}, "run_times": ["r²SCAN+rVV10 relaxation of a bulk metal in the DFT code, 2 runs (1 to 2 atoms): 7 to 18 s each on 8 vCPUs (AMD EPYC).", "r²SCAN+rVV10 relaxation of a clean slab (11 atoms): 31 s on 16 vCPUs (AMD EPYC).", "r²SCAN+rVV10 relaxation of whole layers, with the search for lower states, in the DFT code, 20 runs (12 to 14 atoms): 162 to 657 s each on 8 vCPUs (AMD EPYC, AMD EPYC 9755, Intel Xeon).", "r²SCAN+rVV10 relaxation of whole layers from a shifted start, with no symmetry, in the DFT code, 7 runs (12 to 14 atoms): 50 to 355 s each on 8 vCPUs (AMD EPYC, Intel Xeon).", "PBEsol relaxation of a bulk metal in the DFT code, 2 runs (1 to 2 atoms): 5 to 9 s each on 8 vCPUs (AMD EPYC).", "PBEsol relaxation of a clean slab (11 atoms): 8 s on 16 vCPUs (AMD EPYC).", "PBEsol relaxation of whole layers, with the search for lower states, in the DFT code, 6 runs (12 to 14 atoms): 47 to 136 s each on 8 vCPUs (AMD EPYC).", "PBEsol relaxation of whole layers from a shifted start, with no symmetry, in the DFT code, 6 runs (12 to 14 atoms): 36 to 66 s each on 8 vCPUs (AMD EPYC).", "rev-vdW-DF2 relaxation of a bulk metal in the DFT code, 2 runs (1 to 2 atoms): 6 to 17 s each on 8 vCPUs (AMD EPYC).", "rev-vdW-DF2 relaxation of a clean slab (11 atoms): 10 s on 16 vCPUs (AMD EPYC).", "rev-vdW-DF2 relaxation of whole layers, with the search for lower states, in the DFT code, 6 runs (12 to 14 atoms): 46 to 175 s each on 8 vCPUs (AMD EPYC).", "rev-vdW-DF2 relaxation of whole layers from a shifted start, with no symmetry, in the DFT code, 6 runs (12 to 14 atoms): 40 to 86 s each on 8 vCPUs (AMD EPYC, Intel Xeon).", "RPBE relaxation of a bulk metal in the DFT code, 2 runs (1 to 2 atoms): 6 to 9 s each on 8 vCPUs (AMD EPYC).", "RPBE relaxation of a clean slab (11 atoms): 8 s on 16 vCPUs (AMD EPYC).", "RPBE relaxation of whole layers, with the search for lower states, in the DFT code, 6 runs (12 to 14 atoms): 44 to 158 s each on 8 vCPUs (AMD EPYC, Intel Xeon).", "RPBE relaxation of whole layers from a shifted start, with no symmetry, in the DFT code, 6 runs (12 to 14 atoms): 45 to 105 s each on 8 vCPUs (AMD EPYC, Intel Xeon).", "r²SCAN+rVV10 single point of a clean slab, with the search for lower states, in the DFT code (11 atoms): 44 s on 16 vCPUs (AMD EPYC).", "r²SCAN+rVV10 states of a free atom in the DFT code (1 atoms): 363 s on 8 vCPUs (AMD EPYC).", "PBEsol single point of a clean slab, with the search for lower states, in the DFT code (11 atoms): 23 s on 16 vCPUs (AMD EPYC).", "PBEsol states of a free atom in the DFT code (1 atoms): 23 s on 8 vCPUs (AMD EPYC).", "rev-vdW-DF2 single point of a clean slab, with the search for lower states, in the DFT code (11 atoms): 26 s on 16 vCPUs (AMD EPYC).", "rev-vdW-DF2 states of a free atom in the DFT code (1 atoms): 43 s on 8 vCPUs (AMD EPYC).", "RPBE single point of a clean slab, with the search for lower states, in the DFT code (11 atoms): 24 s on 16 vCPUs (AMD EPYC).", "RPBE states of a free atom in the DFT code (1 atoms): 55 s on 8 vCPUs (AMD EPYC)."]}